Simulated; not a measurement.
{"series": "The ideal strength of zinc-blende GaAs in tension along [1 1 1], by pressure", "what_changes": "the hydrostatic pressure", "about": "These values are gathered from the members' own records, and the series may have further members that aren't given here. A pair of members is compared in the methods that have both. The methods disagree on it if two put it in opposite orders, each by more than any stated margin, and it's otherwise too close to tell if one is within that margin. Signs are counted likewise. A percentage is null where the mean size is within the margin. Agreement between methods doesn't show that they're right.", "quantities": [{"quantity": "the peak stress, in GPa", "methods_and_checks": [{"for": ["-2 GPa", "4 GPa", "8 GPa"], "about": "The ideal strength is the first peak of the true stress against the engineering strain, along a path that keeps the cell's periodicity and the symmetry that the load leaves. It is an upper bound for a crystal with no defects, and real ones usually fail far below it. Each functional followed its own path in VASP 6.6.1 (a patched build), but any value of HSE06's is an estimate from a single point. Values of this sort haven't been checked against measurements."}, {"for": ["0 GPa"], "about": "The ideal strength is the first peak of the true stress against the engineering strain, along a path that keeps the cell's periodicity and the symmetry that the load leaves. It is an upper bound for a crystal with no defects, and real ones usually fail far below it. Each functional followed its own path in VASP 6.6.1 (a patched build), but any value of HSE06's is an estimate from a single point. On the cases calculated so far, the main method missed its check against published measurements, most of them taken from abstracts or at second hand: the limit in tension should be at least the strength of the best whiskers, nanowires and sheets, and was 2.4 times that at the median of 31 axes. But it was over 10% below in 5, mostly fcc metals along [1 1 0], whose measurements are themselves doubtful. Over all, the order was right in 84% of the pairs whose measurements differ by over 30%."}], "members": [{"member": "-2 GPa", "r2SCAN": 10.8, "PBEsol": 10.5, "RPBE": 7.3, "HSE06": 10.7}, {"member": "0 GPa", "r2SCAN": 13.1, "PBEsol": 12.9, "RPBE": 9.56, "HSE06": 13.0}, {"member": "4 GPa", "r2SCAN": 17.8, "PBEsol": 17.6, "RPBE": 14.1, "HSE06": 17.8}, {"member": "8 GPa", "r2SCAN": 22.6, "PBEsol": 21.7, "RPBE": 18.8, "HSE06": 22.7}], "agreement": {"margin": 0.2, "all methods": {"on_each_member's_sign": {"agree": 4, "disagree": 0}, "on_each_pair's_order": {"agree": 6, "disagree": 0}}, "PBEsol against r2SCAN": {"on_each_member's_sign": {"agree": 4, "disagree": 0}, "on_each_pair's_order": {"agree": 6, "disagree": 0}, "mean_difference": -0.4, "mean_absolute_difference_as_percent_of_the_mean_size": 2.5, "mean_absolute_difference_in_changes_between_members_as_percent_of_their_mean_size": 5.5}, "RPBE against r2SCAN": {"on_each_member's_sign": {"agree": 4, "disagree": 0}, "on_each_pair's_order": {"agree": 6, "disagree": 0}, "mean_difference": -3.64, "mean_absolute_difference_as_percent_of_the_mean_size": 22.6, "mean_absolute_difference_in_changes_between_members_as_percent_of_their_mean_size": 2.6}, "HSE06 against r2SCAN": {"on_each_member's_sign": {"agree": 4, "disagree": 0}, "on_each_pair's_order": {"agree": 6, "disagree": 0}, "mean_difference": -0.025, "mean_absolute_difference_as_percent_of_the_mean_size": 0.5, "mean_absolute_difference_in_changes_between_members_as_percent_of_their_mean_size": 1.7}}}, {"quantity": "the strain at the peak, in per cent", "methods_and_checks": [{"for": ["-2 GPa", "4 GPa", "8 GPa"], "about": "The ideal strength is the first peak of the true stress against the engineering strain, along a path that keeps the cell's periodicity and the symmetry that the load leaves. It is an upper bound for a crystal with no defects, and real ones usually fail far below it. Each functional followed its own path in VASP 6.6.1 (a patched build), but any value of HSE06's is an estimate from a single point. Values of this sort haven't been checked against measurements."}, {"for": ["0 GPa"], "about": "The ideal strength is the first peak of the true stress against the engineering strain, along a path that keeps the cell's periodicity and the symmetry that the load leaves. It is an upper bound for a crystal with no defects, and real ones usually fail far below it. Each functional followed its own path in VASP 6.6.1 (a patched build), but any value of HSE06's is an estimate from a single point. On the cases calculated so far, the main method missed its check against published measurements, most of them taken from abstracts or at second hand: the limit in tension should be at least the strength of the best whiskers, nanowires and sheets, and was 2.4 times that at the median of 31 axes. But it was over 10% below in 5, mostly fcc metals along [1 1 0], whose measurements are themselves doubtful. Over all, the order was right in 84% of the pairs whose measurements differ by over 30%."}], "members": [{"member": "-2 GPa", "r2SCAN": 13.8, "PBEsol": 15.0, "RPBE": 12.5}, {"member": "0 GPa", "r2SCAN": 15.0, "PBEsol": 16.0, "RPBE": 14.0}, {"member": "4 GPa", "r2SCAN": 17.5, "PBEsol": 20.0, "RPBE": 17.5}, {"member": "8 GPa", "r2SCAN": 21.4, "PBEsol": 22.5, "RPBE": 21.3}], "agreement": {"margin": 2.0, "all methods": {"on_each_member's_sign": {"agree": 4, "disagree": 0}, "on_each_pair's_order": {"agree": 5, "disagree": 0, "too_close_to_tell": 1}}, "PBEsol against r2SCAN": {"on_each_member's_sign": {"agree": 4, "disagree": 0}, "on_each_pair's_order": {"agree": 5, "disagree": 0, "too_close_to_tell": 1}, "mean_difference": 1.45, "mean_absolute_difference_as_percent_of_the_mean_size": 8.6, "mean_absolute_difference_in_changes_between_members_as_percent_of_their_mean_size": 18.2}, "RPBE against r2SCAN": {"on_each_member's_sign": {"agree": 4, "disagree": 0}, "on_each_pair's_order": {"agree": 5, "disagree": 0, "too_close_to_tell": 1}, "mean_difference": -0.6, "mean_absolute_difference_as_percent_of_the_mean_size": 3.5, "mean_absolute_difference_in_changes_between_members_as_percent_of_their_mean_size": 19.0}}}]}